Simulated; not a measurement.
{"series": "added HX (1.9 per nm², or 1/2 for each (1×1) cell of the unreconstructed face), on hydroxylated monoclinic HfO₂(001), with 7.6 bridging OH per nm²", "what_changes": "the halogen X", "about": "These values are gathered from the members' own records, and the series may have further members that aren't given here. A pair of members is compared in the methods that have both. The methods disagree on it if two put it in opposite orders, each by more than any stated margin, and it's otherwise too close to tell if one is within that margin. Signs are counted likewise. A percentage is null where the mean size is within the margin. Agreement between methods doesn't show that they're right.", "quantities": [{"quantity": "the mean energy of HX(g) → HX(surface, split or whole), in eV", "methods_and_checks": ["r²SCAN+rVV10, on the lowest structures that a search on learned potentials and DFT's relaxations found. A mean or a change counts from the starting surface. RPBE, rev-vdW-DF2 and HSE06 are single points on the r²SCAN+rVV10 structures and lattice, and of those only rev-vdW-DF2 has dispersion. The cell keeps the untreated lattice, so a modified layer can be strained. Energies have no zero-point, thermal or spin–orbit terms, and none is a barrier. These values haven't been checked against measurements."], "members": [{"member": "F", "note": "The added atoms lie on the surface, and break none of its back bonds. Still whole: 0 of the 2 HF.", "r²SCAN+rVV10": -1.79, "RPBE": -0.98, "rev-vdW-DF2": -1.52, "HSE06": -1.46}, {"member": "Cl", "note": "The added atoms lie on the surface, and break none of its back bonds. Still whole: 0 of the 2 HCl.", "r²SCAN+rVV10": -1.74, "RPBE": -0.78, "rev-vdW-DF2": -1.47, "HSE06": -1.39}], "agreement": {"margin": 0.03, "all methods": {"on_each_member's_sign": {"agree": 2, "disagree": 0}, "on_each_pair's_order": {"agree": 1, "disagree": 0}}, "RPBE against r²SCAN+rVV10": {"on_each_member's_sign": {"agree": 2, "disagree": 0}, "on_each_pair's_order": {"agree": 1, "disagree": 0}, "mean_difference": 0.885, "mean_absolute_difference_as_percent_of_the_mean_size": 50.1, "mean_absolute_difference_in_changes_between_members_as_percent_of_their_mean_size": 300.0}, "rev-vdW-DF2 against r²SCAN+rVV10": {"on_each_member's_sign": {"agree": 2, "disagree": 0}, "on_each_pair's_order": {"agree": 1, "disagree": 0}, "mean_difference": 0.27, "mean_absolute_difference_as_percent_of_the_mean_size": 15.3, "mean_absolute_difference_in_changes_between_members_as_percent_of_their_mean_size": 0.0}, "HSE06 against r²SCAN+rVV10": {"on_each_member's_sign": {"agree": 2, "disagree": 0}, "on_each_pair's_order": {"agree": 1, "disagree": 0}, "mean_difference": 0.34, "mean_absolute_difference_as_percent_of_the_mean_size": 19.3, "mean_absolute_difference_in_changes_between_members_as_percent_of_their_mean_size": 40.0}}}, {"quantity": "the rise of the vacuum level over the slab's inside, in eV", "methods_and_checks": ["r²SCAN+rVV10, on the lowest structures that a search on learned potentials and DFT's relaxations found. A mean or a change counts from the starting surface. RPBE, rev-vdW-DF2 and HSE06 are single points on the r²SCAN+rVV10 structures and lattice, and of those only rev-vdW-DF2 has dispersion. The cell keeps the untreated lattice, so a modified layer can be strained. Energies have no zero-point, thermal or spin–orbit terms, and none is a barrier. These values haven't been checked against measurements."], "members": [{"member": "F", "r²SCAN+rVV10": -0.2, "RPBE": -0.17, "rev-vdW-DF2": -0.2, "HSE06": -0.19}, {"member": "Cl", "r²SCAN+rVV10": 0.46, "RPBE": 0.49, "rev-vdW-DF2": 0.43, "HSE06": 0.46}], "agreement": {"margin": 0.03, "all methods": {"on_each_member's_sign": {"agree": 2, "disagree": 0}, "on_each_pair's_order": {"agree": 1, "disagree": 0}}, "RPBE against r²SCAN+rVV10": {"on_each_member's_sign": {"agree": 2, "disagree": 0}, "on_each_pair's_order": {"agree": 1, "disagree": 0}, "mean_difference": 0.03, "mean_absolute_difference_as_percent_of_the_mean_size": 9.1, "mean_absolute_difference_in_changes_between_members_as_percent_of_their_mean_size": 0.0}, "rev-vdW-DF2 against r²SCAN+rVV10": {"on_each_member's_sign": {"agree": 2, "disagree": 0}, "on_each_pair's_order": {"agree": 1, "disagree": 0}, "mean_difference": -0.015, "mean_absolute_difference_as_percent_of_the_mean_size": 4.5, "mean_absolute_difference_in_changes_between_members_as_percent_of_their_mean_size": 4.5}, "HSE06 against r²SCAN+rVV10": {"on_each_member's_sign": {"agree": 2, "disagree": 0}, "on_each_pair's_order": {"agree": 1, "disagree": 0}, "mean_difference": 0.005, "mean_absolute_difference_as_percent_of_the_mean_size": 1.5, "mean_absolute_difference_in_changes_between_members_as_percent_of_their_mean_size": 1.5}}}, {"quantity": "the energy to take off H₂O(g), in eV", "methods_and_checks": ["r²SCAN+rVV10. Each value is one local removal from the lowest structure that a search found, with ligands from within 5 Å. What stays behind was only relaxed, so a value is an upper bound, and can jump by several eV between members with the atom that was within reach and how well its hole heals. All the methods share those structures, so their agreement doesn't make such a jump a trend in etching. None has been checked against a measurement. RPBE, rev-vdW-DF2 and HSE06 are single points on the r²SCAN+rVV10 structures and lattice, and of those only rev-vdW-DF2 has dispersion. The cell keeps the untreated lattice, so a modified layer can be strained. Energies have no zero-point, thermal or spin–orbit terms, and none is a barrier."], "members": [{"member": "F", "note": "Bonds cut: 1 O–H and 2 Hf–O. It had 1 of its 2 ligands, and took 1 from other atoms.", "r²SCAN+rVV10": 1.44, "RPBE": 0.48, "rev-vdW-DF2": 1.18, "HSE06": 1.1}, {"member": "Cl", "note": "Bonds cut: 2 Hf–O and 1 O–H. It had 1 of its 2 ligands, and took 1 from other atoms.", "r²SCAN+rVV10": 1.98, "RPBE": 0.65, "rev-vdW-DF2": 1.65, "HSE06": 1.47}], "agreement": {"margin": 0.03, "all methods": {"on_each_member's_sign": {"agree": 2, "disagree": 0}, "on_each_pair's_order": {"agree": 1, "disagree": 0}}, "RPBE against r²SCAN+rVV10": {"on_each_member's_sign": {"agree": 2, "disagree": 0}, "on_each_pair's_order": {"agree": 1, "disagree": 0}, "mean_difference": -1.15, "mean_absolute_difference_as_percent_of_the_mean_size": 67.0, "mean_absolute_difference_in_changes_between_members_as_percent_of_their_mean_size": 68.5}, "rev-vdW-DF2 against r²SCAN+rVV10": {"on_each_member's_sign": {"agree": 2, "disagree": 0}, "on_each_pair's_order": {"agree": 1, "disagree": 0}, "mean_difference": -0.295, "mean_absolute_difference_as_percent_of_the_mean_size": 17.3, "mean_absolute_difference_in_changes_between_members_as_percent_of_their_mean_size": 13.0}, "HSE06 against r²SCAN+rVV10": {"on_each_member's_sign": {"agree": 2, "disagree": 0}, "on_each_pair's_order": {"agree": 1, "disagree": 0}, "mean_difference": -0.425, "mean_absolute_difference_as_percent_of_the_mean_size": 24.9, "mean_absolute_difference_in_changes_between_members_as_percent_of_their_mean_size": 31.5}}}]}